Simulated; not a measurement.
{"property": "segregation of a dopant, solute or vacancy to a planar fault", "host": "GaAs", "host_structure": "zinc-blende", "fault": "intrinsic stacking fault on (1 1 1)", "guest": "interstitial Na, at a charge of +1", "series": ["Interstitials at the intrinsic stacking fault on (1 1 1) in zinc-blende GaAs"], "definition": "A segregation energy is that of the cell with the guest at a site, less that with it at the reference, 11.9 Å from the fault's middle. A negative one means that the fault binds the guest. The cell has a uniform background of opposite charge, and no free carriers. The record is for this charge alone, which needn't be the stable one. The fault is polar: in r²SCAN an electron's potential energy steps by +0.002 eV across it, as the height rises towards the cation face. So a positive guest lies 0.002 eV higher anywhere below the fault, until free carriers screen the step. Its energies are shifted to count from the crystal on the other side, with the repeated cell's own field taken out. Every method takes r²SCAN's step, so they agree more than they otherwise would. ", "method": "r²SCAN in VASP 6.6.1, with plane waves and PAW, in a fixed periodic cell of 192 sites, in which the faults lie 26 Å apart and the guest 13.9 Å from its images. The learned potential PET-MAD, which knows no charge, relaxed 28 starts, in the empty spheres and bonds near the fault and far from it. r²SCAN relaxed every atom from 19 starts, among them the potential's lowest forms, shaken and without symmetry. It took the PAW files As, Ga and Na_pv, and our own optimiser moved the atoms. Any Bader charges are critic2's, on VASP's grid, and any moments are within the PAW spheres. The plane waves had a cutoff of 350 eV, with Gaussian smearing of 0.01 eV, and energies are taken to zero width. The k-mesh was 2×2×1, shifted off Γ. Each final structure was run with and without spin, unless it had closed shells and a gap of over 0.4 eV, and the lower state kept. HSE06 and PBEsol repeated the main sites as single points on r²SCAN's structures, at 350 and 350 eV. The structures were scaled by 1.002 for PBEsol, which brings the pure host to that functional's own volume. HSE06 began from r²SCAN's spin, at the one k-point (¼, ¼, ¼) and with a coarser grid for the orbitals, and its energies add r²SCAN's change from those to its own mesh and grid. There is no spin–orbit coupling, and no vibration or temperature. Neighbours are listed out to 3.00 Å, or to 1.22 times the nearest one's distance if that is more. The clean fault's and the perfect crystal's values are from smaller cells, with their own meshes and cutoffs. VASP's warning BRMIX is harmless where it comes from starting a charged cell with neutral atoms' densities.", "known_errors": "No segregation energy has been checked against a measurement. Wider or longer cells moved ten guests' energies by 0.003 eV (3%) on average, and at most by 0.019. A search with about three times the starts, and harder shakes, changed one of 32 cases drawn at random by over 0.01 eV: an interstitial H, by 0.08. None of those guests had a lone pair. Any checks and tests that are quoted were made in another program, our DFT code, on like cells. On 33 cases in semiconductors, the two programs' segregation energies differed on average by 0.005 eV (2%) in r²SCAN and 0.004 (2%) in HSE06, and at most by 0.04 of 1.5 eV.", "segregation_energy_on_the_lowest_site_found_in_the_fault's_own_layers_eV": {"r2SCAN": -0.443, "HSE06": -0.449, "PBEsol": -0.427}, "agreement": "The methods agree on the sign. They span 0.022, or 5% of their mean size.", "sites": [{"height_ang": 1.55, "segregation_energy_eV": {"r2SCAN": -0.443, "HSE06": -0.449, "PBEsol": -0.427}, "r2SCAN": {"neighbours_ang": "2 Ga at 2.737, 2 As at 2.739, 1 Ga at 2.744, 1 As at 2.745, 1 As at 3.028, 2 As at 3.036, 1 Ga at 3.194, 2 Ga at 3.200", "bader_charge_e": 0.8, "gap_on_a_mesh_that_misses_the_band_edges_eV": 1.71}}, {"height_ang": 4.52, "segregation_energy_eV": {"r2SCAN": -0.014}, "r2SCAN": {"neighbours_ang": "1 Ga at 2.638, 3 Ga at 2.647, 3 As at 2.858, 3 As at 2.868", "bader_charge_e": 0.8, "gap_on_a_mesh_that_misses_the_band_edges_eV": 1.67}}, {"height_ang": -4.52, "segregation_energy_eV": {"r2SCAN": 0.154}, "r2SCAN": {"neighbours_ang": "2 As at 2.575, 2 As at 2.580, 3 Ga at 2.919, 3 Ga at 2.925", "bader_charge_e": 0.8, "gap_on_a_mesh_that_misses_the_band_edges_eV": 1.68}}, {"height_ang": 5.34, "segregation_energy_eV": {"r2SCAN": 0.158}, "r2SCAN": {"neighbours_ang": "3 As at 2.576, 1 As at 2.584, 3 Ga at 2.913, 3 Ga at 2.925", "bader_charge_e": 0.8, "gap_on_a_mesh_that_misses_the_band_edges_eV": 1.68}}, {"height_ang": -11.07, "segregation_energy_eV": {"r2SCAN": 0.166}, "r2SCAN": {"neighbours_ang": "1 As at 2.573, 3 As at 2.580, 3 Ga at 2.916, 3 Ga at 2.923", "bader_charge_e": 0.8, "gap_on_a_mesh_that_misses_the_band_edges_eV": 1.64}}, {"height_ang": -11.88, "role": "the reference", "stands_at_eV": 0.002, "r2SCAN": {"neighbours_ang": "2 Ga at 2.642, 2 Ga at 2.646, 1 As at 2.855, 4 As at 2.863, 1 As at 2.870", "bader_charge_e": 0.8, "gap_on_a_mesh_that_misses_the_band_edges_eV": 1.64}}], "clean_fault_r2SCAN": {"energy_mJ_per_m2": 51.6, "expansion_along_the_normal_ang": 0.034, "volume_for_each_site_ang3": 22.84}, "perfect_crystal_r2SCAN": {"space_group": "F-43m (216)", "unstrained_cell_to_which_the_indices_refer": {"a_ang": 5.672, "b_ang": 5.672, "c_ang": 5.672, "alpha": 90.0, "beta": 90.0, "gamma": 90.0}, "bulk_modulus_at_fixed_shape_and_sites_GPa": 74, "unstrained_gap_on_its_own_denser_mesh_eV": 0.98}, "structures_r2SCAN": {"about": "The atoms are those nearest the guest, in Å from it, with z along the fault's normal.", "cell_ang": [[12.032, -6.947, 0.0], [0.0, 13.893, 0.0], [0.0, 0.0, 26.231]], "at_a_height_of_1.55_ang": ["Na 0.000 0.000 0.000", "Ga -0.006 2.465 -1.188", "Ga 2.132 -1.239 -1.188", "As -0.006 2.384 1.350", "As 2.062 -1.197 1.350", "Ga -2.141 -1.237 -1.188", "As -2.071 -1.196 1.349", "As 1.999 1.153 -1.960", "As -2.010 1.154 -1.960", "As -0.005 -2.319 -1.960", "Ga 2.027 1.170 2.173", "Ga -2.037 1.170 2.173", "Ga -0.005 -2.350 2.173"], "at_the_reference": ["Na 0.000 0.000 0.000", "Ga 2.153 1.243 -0.888", "Ga -0.006 -0.004 2.644", "Ga -2.163 1.241 -0.885", "Ga -0.006 -2.494 -0.885", "As 2.019 1.165 1.649", "As -2.031 1.164 1.649", "As -0.006 2.331 -1.662", "As 2.016 -1.171 -1.662", "As -0.007 -2.342 1.649", "As -2.027 -1.171 -1.660"]}, "run_times": ["r²SCAN relaxation of the perfect crystal, in VASP (2 atoms): 119 s on 16 vCPUs (AMD EPYC).", "r²SCAN relaxation of a fault, with single points of it and of the perfect crystal, in VASP, 2 runs (16 to 28 atoms): 490 to 1,175 s each on 32 vCPUs (AMD EPYC).", "a search of a guest's sites and forms on the learned potential PET-MAD (192 atoms): 177 s on 16 vCPUs (AMD EPYC).", "r²SCAN runs of the wide cell without a guest, in VASP, 2 runs (192 atoms): 513 to 1,644 s each on 32 vCPUs (AMD EPYC, Intel Xeon).", "r²SCAN relaxation and single point of a guest at one site, in VASP, 19 runs (193 atoms): 1,294 to 6,247 s each on 32 vCPUs (AMD EPYC, Intel Xeon).", "HSE06 single points on r²SCAN's structures, in VASP, 2 runs (193 atoms): 2,395 to 2,544 s each on 32 vCPUs (AMD EPYC).", "PBEsol search for the perfect crystal's volume, in VASP (2 atoms): 22 s on 16 vCPUs (Intel Xeon).", "PBEsol single points on r²SCAN's structures, in VASP, 2 runs (193 atoms): 292 to 1,063 s each on 32 vCPUs (AMD EPYC)."]}